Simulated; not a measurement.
{"material": "Pm-3m LaAlO₃(110) on F-43m GaN(110)", "family": "junctions of semiconductors and insulators", "design": {"substrate": "GaN F-43m", "film": "LaAlO3 Pm-3m", "fit": 1}, "method": "One abrupt interface between two stoichiometric slabs in vacuum, at 0 K, with the film strained to the substrate. Indices are on the axes of each space group's standard setting. Each crystal was relaxed beforehand in r²SCAN+rVV10 in VASP. The learned potential PET-MAD ranked its faces and endings, and with D3 chose the arrangement, and but for magnetic metals and some other magnets set the film's thinning and inner displacements and each slab's far face, which DFT holds as they are. r²SCAN+rVV10 in our DFT code (PAW, 480 eV, dipole correction) relaxed up to 6 Å on each side of the interface, and the same atoms of each slab alone, for up to three pairs of endings. The values are those of the pair with the highest work of separation less the cost of its two cuts, which is the potential's less what the bare slabs gain in DFT. Band edges are those of the unstrained bulk crystals in HSE06, plus any spin–orbit shift from r²SCAN in VASP, lined up by the atoms' potentials in each slab's middle, and followed to the interface along any field there.", "check_against_measurements": {"summary": "The valence offsets were compared with published measurements on 103 pairs, whatever face was measured, and the conduction offsets on 40, many of them derived from measured gaps. They were 0.91 and 0.93 eV off (root mean square). Half of the valence offsets were within 0.38 eV, but 19 missed by over 1 eV, and the worst by 3.9 eV. Sorted afterwards, those with a face that is said to be made neutral by a partly filled plane, or with a warning of a field, did no better than predicting no change, and those with a gap of over 6 eV were about 1.2 eV off. The work and the dipole are unchecked. About a fifth of the library was added after this comparison: most of its magnets, ordered alloys and semimetals, every crystal of over 24 atoms, and those with Pr, Nd or a noble gas.", "properties": {"valence offset": {"bar": "missed, with a mean error in a change of 0.92 eV, against a bar of 0.35 and 1.76 for predicting no change", "least_change_taken_as_resolved": "0.95 eV"}, "conduction offset": {"bar": "missed, with a mean error in a change of 0.70 eV, against a bar of 0.35 and 1.42 for predicting no change", "least_change_taken_as_resolved": "0.95 eV"}}}, "known_limit": "Our DFT code often warns that a k-mesh, which is shifted off Γ, lacks the crystal's symmetry. For 107 bulk crystals with that warning, the HSE06 gaps were within 0.1 eV of VASP's. Its effect on the slabs is untested.", "warnings": ["Nothing tests how far the two crystals would react in time, or whether this interface could be grown. Other faces, endings or oxygen contents can give very different values."], "caution": "Some of these results are doubtful; see the notes after them.", "substrate": {"formula": "GaN", "space_group": "F-43m", "lattice_lengths_A": [4.497, 4.497, 4.497], "face": "(110)", "cells_in_the_ending": 1, "outer_planes_before_relaxing": "GaN, GaN at 1.6 Å", "on_the_relaxed_bare_face": "each element's outermost atom lies at a depth of 0.0 Å for N and 0.2 Å for Ga", "hse06_gap_eV": 3.0, "r2scan_rvv10_gap_without_spin_orbit_coupling_eV": 2.14, "spin_orbit_coupling_included": true, "bare_ionisation_energy_eV": 6.66, "bare_electron_affinity_eV": 3.66}, "film": {"formula": "LaAlO3", "space_group": "Pm-3m", "lattice_lengths_A": [3.775, 3.775, 3.775], "face": "(110)", "cells_in_the_ending": 1, "outer_planes_before_relaxing": "O, LaAlO at 1.3 Å, O₂ at 2.7 Å (the cut goes through a plane of O₂, and leaves it partly filled, with O)", "on_the_relaxed_bare_face": "each element's outermost atom lies at a depth of 0.0 Å for O, 0.9 Å for La and 1.1 Å for Al", "note": "The lattice lengths are the unstrained crystal's, and the bare levels the strained film's.", "hse06_gap_eV": 4.87, "r2scan_rvv10_gap_without_spin_orbit_coupling_eV": 4.0, "spin_orbit_coupling_included": true, "bare_ionisation_energy_eV": 7.39, "bare_electron_affinity_eV": 2.52}, "fit": "2 cells of LaAlO₃(110) on 3 of GaN(110), with [1-10] along [1-1-2], in 42.9 Å² and 142 atoms; the film is strained by +3.2% and +3.2% in the plane and −1.3% along its normal", "values": {"valence_offset_eV": -1.67, "conduction_offset_eV": 0.2, "work_of_separation_J_per_m2": 2.32, "shortest_distance_across_A": 1.86, "interface_dipole_eV": -0.94, "alignment": "straddling (type I), with the lower conduction edge in GaN and the higher valence edge in GaN"}, "standard_errors": {}, "definitions": {"valence_offset_eV": "The film's valence edge less the substrate's.", "conduction_offset_eV": "The film's conduction edge less the substrate's.", "work_of_separation_J_per_m2": "The energy to part the interface into two relaxed slabs, with the film still strained.", "shortest_distance_across_A": "The shortest distance between an atom of the substrate and one of the film.", "interface_dipole_eV": "How far joining raises the film's levels against the substrate's, from where a common vacuum level puts them."}, "search": ["the learned potential PET-MAD, with D3's dispersion, relaxed 32 placings, and has a work of separation of 2.38 J/m² for this one", "GaN ends, before relaxing and in one cell of its face, in GaN, GaN at 1.6 Å", "LaAlO₃ ends, before relaxing and in one cell of its face, in O, LaAlO at 1.3 Å, O₂ at 2.7 Å (the cut goes through a plane of O₂, and leaves it partly filled, with O)"], "other_endings": [], "bonding": "shortest distance across 1.86 Å (O–Ga, the film's atom first); contacts within 1.17 times their covalent radii and 0.7 Å of both atoms' shortest: O–Ga 7.0 per nm² at 1.86–2.02 Å, La–N 2.3 per nm² at 2.38 Å", "structure": {"cell_A": [[3.18, 4.497, 0.0], [-6.359, 4.497, 0.0], [0.0, 0.0, 50.4]], "symbols": "Ga N Ga N Ga N Ga N Ga N Ga N Ga N Ga N Ga N Ga N Ga N Ga N Ga N Ga N Ga N Ga N Ga N Ga N Ga N Ga N Ga N Ga N Ga N Ga N Ga N Ga N Ga N Ga N Ga N Ga N Ga N Ga N Ga N Ga N Ga N Ga N O La Al O O O La Al O O O La Al O O O La Al O O O La Al O O O La Al O O O La Al O O O La Al O O O La Al O O O La Al O O O La Al O O O La Al O O O La Al O O O La Al O O", "substrate_atoms": 72, "positions_from_the_learned_potential_A": [[-1.59, 6.96, 7.16], [-3.18, 3.36, 6.94], [-3.18, 4.51, 8.49], [-1.59, 5.61, 8.53], [-1.59, 6.75, 10.14], [-3.18, 7.88, 10.12], [-3.18, 4.5, 11.71], [-1.59, 5.62, 11.71], [-1.59, 6.74, 13.3], [-3.18, 7.87, 13.3], [-0.0, 4.5, 14.89], [-1.59, 5.62, 14.89], [-1.59, 6.74, 16.48], [-3.18, 3.37, 16.48], [-3.18, 4.5, 18.07], [-1.59, 5.62, 18.07], [-1.59, 6.75, 19.64], [-3.18, 7.87, 19.65], [-3.17, 4.49, 21.24], [-1.59, 5.61, 21.21], [-1.63, 6.77, 22.8], [-3.19, 7.92, 22.78], [-3.2, 4.5, 24.33], [-1.63, 5.59, 24.26], [1.59, 2.47, 7.16], [-3.18, 7.86, 6.94], [0.0, 0.02, 8.49], [-4.77, 5.61, 8.53], [1.59, 2.26, 10.14], [0.0, 3.38, 10.12], [0.0, 0.0, 11.71], [-4.77, 5.62, 11.71], [1.59, 2.25, 13.3], [0.0, 3.37, 13.3], [-3.18, 4.5, 14.89], [-4.77, 5.62, 14.89], [1.59, 2.25, 16.48], [-3.18, 7.87, 16.48], [0.0, 0.0, 18.07], [-4.77, 5.62, 18.07], [-4.76, 6.74, 19.67], [0.0, 3.36, 19.64], [-0.0, 0.03, 21.21], [-4.75, 5.62, 21.27], [-4.73, 6.75, 22.91], [0.01, 3.32, 22.76], [0.05, 0.13, 24.28], [-4.71, 5.67, 24.55], [-1.59, 2.47, 7.16], [0.0, 3.36, 6.94], [0.0, 4.51, 8.49], [1.59, 5.61, 8.53], [-1.59, 2.26, 10.14], [-3.18, 3.38, 10.12], [-0.0, 4.5, 11.71], [-1.59, 1.12, 11.71], [-1.59, 2.25, 13.3], [-3.18, 3.37, 13.3], [-3.18, 8.99, 14.89], [1.59, 5.62, 14.89], [-1.59, 2.25, 16.48], [-0.0, 3.37, 16.48], [-0.0, 4.5, 18.07], [-1.59, 1.12, 18.07], [-1.6, 2.25, 19.67], [-3.18, 3.37, 19.65], [-0.01, 4.48, 21.2], [1.57, 5.62, 21.27], [-1.59, 2.23, 22.91], [-3.19, 3.32, 22.82], [-0.04, 4.57, 24.17], [1.55, 5.61, 24.61], [-0.62, 3.73, 43.46], [1.53, 3.39, 42.54], [-1.48, 2.52, 42.37], [0.0, 1.24, 42.44], [0.76, 5.67, 41.4], [-0.85, 3.41, 40.93], [-0.0, 1.24, 39.83], [0.03, 4.65, 39.85], [1.65, 3.56, 39.86], [-0.69, 3.63, 38.42], [0.88, 5.85, 38.63], [1.62, 3.53, 37.21], [-1.56, 2.41, 37.21], [0.03, 1.28, 37.21], [0.83, 5.78, 35.89], [-0.76, 3.53, 35.89], [0.03, 1.28, 34.58], [0.03, 4.66, 34.58], [1.62, 3.53, 34.58], [-0.76, 3.53, 33.26], [0.83, 5.78, 33.26], [1.62, 3.53, 31.94], [-1.56, 2.41, 31.94], [0.03, 1.28, 31.94], [0.89, 5.84, 30.51], [-0.66, 3.57, 30.7], [0.01, 1.29, 29.37], [-0.03, 4.65, 29.28], [1.63, 3.57, 29.22], [-0.99, 3.45, 28.14], [0.63, 5.77, 27.69], [1.58, 3.44, 26.75], [-1.42, 2.34, 26.55], [0.05, 1.27, 26.99], [-0.45, 3.6, 25.7], [-3.8, 5.98, 43.46], [-1.65, 5.64, 42.54], [-4.66, 4.77, 42.37], [-3.17, 3.49, 42.44], [-2.42, 7.92, 41.4], [-4.03, 5.65, 40.93], [-3.18, 3.49, 39.83], [-3.15, 6.9, 39.85], [-1.53, 5.81, 39.86], [-3.87, 5.88, 38.42], [-2.3, 8.1, 38.63], [-1.56, 5.78, 37.21], [-4.74, 4.66, 37.21], [-3.15, 3.53, 37.21], [-2.35, 8.03, 35.89], [-3.94, 5.78, 35.89], [-3.15, 3.53, 34.58], [-3.15, 6.9, 34.58], [-1.56, 5.78, 34.58], [-3.94, 5.78, 33.26], [-2.35, 8.03, 33.26], [-1.56, 5.78, 31.94], [-4.74, 4.66, 31.94], [-3.15, 3.53, 31.94], [-2.44, 7.97, 30.72], [-4.02, 5.74, 30.53], [-3.1, 3.54, 29.32], [-3.08, 6.9, 29.31], [-1.57, 5.75, 29.43], [-3.78, 5.84, 27.79], [-2.07, 8.05, 28.17], [-1.58, 5.88, 26.61], [-4.85, 4.64, 26.7], [-3.21, 3.69, 26.17], [-2.71, 7.96, 25.71]], "relaxed_positions_A": [[-1.59, 6.96, 7.16], [-3.18, 3.36, 6.94], [-3.18, 4.51, 8.49], [-1.59, 5.61, 8.53], [-1.59, 6.75, 10.14], [-3.18, 7.88, 10.12], [-3.18, 4.5, 11.71], [-1.59, 5.62, 11.71], [-1.59, 6.74, 13.3], [-3.18, 7.87, 13.3], [0.0, 4.5, 14.89], [-1.59, 5.62, 14.89], [-1.59, 6.74, 16.48], [-3.18, 3.37, 16.48], [-3.18, 4.5, 18.07], [-1.59, 5.62, 18.07], [-1.59, 6.75, 19.65], [-3.18, 7.87, 19.65], [-3.17, 4.49, 21.24], [-1.59, 5.62, 21.21], [-1.63, 6.77, 22.8], [-3.19, 7.92, 22.79], [-3.2, 4.5, 24.33], [-1.63, 5.59, 24.27], [1.59, 2.47, 7.16], [-3.18, 7.86, 6.94], [0.0, 0.02, 8.49], [-4.77, 5.61, 8.53], [1.59, 2.26, 10.14], [0.0, 3.38, 10.12], [0.0, 0.0, 11.71], [-4.77, 5.62, 11.71], [1.59, 2.25, 13.3], [0.0, 3.37, 13.3], [-3.18, 4.5, 14.89], [-4.77, 5.62, 14.89], [1.59, 2.25, 16.48], [-3.18, 7.87, 16.48], [0.0, 0.0, 18.07], [-4.77, 5.62, 18.07], [-4.76, 6.74, 19.67], [0.0, 3.35, 19.64], [-0.0, 0.03, 21.21], [-4.75, 5.62, 21.28], [-4.73, 6.75, 22.9], [0.01, 3.31, 22.76], [0.05, 0.14, 24.29], [-4.71, 5.67, 24.55], [-1.59, 2.47, 7.16], [0.0, 3.36, 6.94], [0.0, 4.51, 8.49], [1.59, 5.61, 8.53], [-1.59, 2.26, 10.14], [-3.18, 3.38, 10.12], [0.0, 4.5, 11.71], [-1.59, 1.12, 11.71], [-1.59, 2.25, 13.3], [-3.18, 3.37, 13.3], [-3.18, 8.99, 14.89], [1.59, 5.62, 14.89], [-1.59, 2.25, 16.48], [0.0, 3.37, 16.48], [0.0, 4.5, 18.07], [-1.59, 1.12, 18.07], [-1.6, 2.24, 19.67], [-3.18, 3.37, 19.65], [-0.01, 4.48, 21.2], [1.57, 5.62, 21.28], [-1.6, 2.22, 22.92], [-3.19, 3.33, 22.83], [-0.05, 4.57, 24.17], [1.55, 5.61, 24.62], [-0.62, 3.74, 43.49], [1.53, 3.4, 42.56], [-1.47, 2.52, 42.39], [0.01, 1.25, 42.46], [0.76, 5.68, 41.42], [-0.84, 3.41, 40.95], [0.0, 1.25, 39.85], [0.03, 4.65, 39.87], [1.65, 3.57, 39.88], [-0.69, 3.63, 38.44], [0.89, 5.86, 38.65], [1.63, 3.54, 37.23], [-1.55, 2.41, 37.23], [0.04, 1.29, 37.23], [0.83, 5.78, 35.91], [-0.76, 3.54, 35.91], [0.04, 1.29, 34.6], [0.04, 4.66, 34.6], [1.63, 3.54, 34.6], [-0.76, 3.54, 33.28], [0.83, 5.78, 33.28], [1.63, 3.54, 31.96], [-1.55, 2.41, 31.96], [0.04, 1.29, 31.96], [0.9, 5.85, 30.53], [-0.66, 3.58, 30.73], [0.02, 1.29, 29.38], [-0.03, 4.65, 29.3], [1.63, 3.57, 29.23], [-0.98, 3.46, 28.15], [0.63, 5.78, 27.71], [1.57, 3.44, 26.76], [-1.42, 2.34, 26.55], [0.05, 1.28, 27.0], [-0.46, 3.6, 25.7], [-3.8, 5.98, 43.49], [-1.65, 5.65, 42.56], [-4.65, 4.77, 42.39], [-3.17, 3.5, 42.46], [-2.42, 7.93, 41.42], [-4.02, 5.66, 40.95], [-3.18, 3.5, 39.85], [-3.15, 6.9, 39.87], [-1.53, 5.81, 39.88], [-3.86, 5.88, 38.44], [-2.29, 8.11, 38.65], [-1.55, 5.78, 37.23], [-4.73, 4.66, 37.23], [-3.14, 3.54, 37.23], [-2.35, 8.03, 35.91], [-3.94, 5.78, 35.91], [-3.14, 3.54, 34.6], [-3.14, 6.91, 34.6], [-1.55, 5.78, 34.6], [-3.94, 5.78, 33.28], [-2.35, 8.03, 33.28], [-1.55, 5.78, 31.96], [-4.73, 4.66, 31.96], [-3.14, 3.54, 31.96], [-2.45, 7.98, 30.74], [-4.02, 5.74, 30.55], [-3.1, 3.54, 29.32], [-3.09, 6.91, 29.33], [-1.56, 5.76, 29.45], [-3.77, 5.84, 27.8], [-2.08, 8.06, 28.18], [-1.57, 5.88, 26.63], [-4.85, 4.64, 26.71], [-3.2, 3.7, 26.18], [-2.72, 7.96, 25.72]], "largest_force_eV_per_A": 0.066}, "notes_on_the_results": {"warnings": ["In the slab of LaAlO₃, the elements' potentials have shifted from the bulk's by amounts that differ by 0.25 eV, and their mean places its edges.", "LaAlO₃'s bare levels, and so the dipole, are those of its partly filled plane, and may be far from a real surface's. So may the line-up, where the crystals hardly bond.", "The joined cell has rearranged, moving an atom of O in LaAlO₃ by 2.5 Å, and another search could end elsewhere.", "Alone, the slab of LaAlO₃ has rearranged, moving an atom of O by 2.5 Å, much as in the joined cell. Its bare levels are that slab's, and the work is measured against it."]}, "run_times": ["structure search with the learned potential PET-MAD and D3 (142 atoms): 404 s on 16 vCPUs (AMD EPYC).", "r²SCAN+rVV10 potentials and edges of a bulk crystal in our DFT code, 2 runs (2 to 5 atoms): 4 to 6 s each on 16 vCPUs (AMD EPYC).", "HSE06 band edges of a bulk crystal in our DFT code, 2 runs (2 to 5 atoms): 4 to 5 s each on 16 vCPUs (AMD EPYC).", "r²SCAN+rVV10 relaxation of a slab in our DFT code, 3 runs (70 to 142 atoms): 47 to 161 s each on 16 vCPUs (AMD EPYC).", "r²SCAN+rVV10 single point of a slab in our DFT code, 3 runs (70 to 142 atoms): 39 to 118 s each on 16 vCPUs (AMD EPYC, Intel Xeon)."]}